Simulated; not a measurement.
{"material": "P2/c ScTaO₄(110) on Fm-3m Rb₂PbCl₆(110)", "family": "junctions of semiconductors and insulators", "design": {"substrate": "Rb2PbCl6", "film": "ScTaO4", "fit": 1}, "method": "One abrupt interface between two stoichiometric slabs in vacuum, at 0 K, with the film strained to the substrate. Indices are on the axes of each space group's standard setting. Each crystal was relaxed beforehand in r²SCAN+rVV10 in VASP. The learned potential PET-MAD ranked its faces and endings, and with D3 chose the arrangement, and but for magnetic metals and some other magnets set the film's thinning and inner displacements and each slab's far face, which DFT holds as they are. r²SCAN+rVV10 in our DFT code (PAW, 480 eV, dipole correction) relaxed up to 6 Å on each side of the interface, and the same atoms of each slab alone, for up to three pairs of endings. The values are those of the pair with the highest work of separation less the cost of its two cuts, which is the potential's less what the bare slabs gain in DFT. Band edges are those of the unstrained bulk crystals in HSE06, plus any spin–orbit shift from r²SCAN in VASP, lined up by the atoms' potentials in each slab's middle, and followed to the interface along any field there.", "check_against_measurements": {"summary": "The valence offsets were compared with published measurements on 103 pairs, whatever face was measured, and the conduction offsets on 40, many of them derived from measured gaps. They were 0.91 and 0.93 eV off (root mean square). Half of the valence offsets were within 0.38 eV, but 19 missed by over 1 eV, and the worst by 3.9 eV. Sorted afterwards, those with a face that is said to be made neutral by a partly filled plane, or with a warning of a field, did no better than predicting no change, and those with a gap of over 6 eV were about 1.2 eV off. The work and the dipole are unchecked. About a fifth of the library was added after this comparison: most of its magnets, ordered alloys and semimetals, every crystal of over 24 atoms, and those with Pr, Nd or a noble gas.", "properties": {"valence offset": {"bar": "missed, with a mean error in a change of 0.92 eV, against a bar of 0.35 and 1.76 for predicting no change", "least_change_taken_as_resolved": "0.95 eV"}, "conduction offset": {"bar": "missed, with a mean error in a change of 0.70 eV, against a bar of 0.35 and 1.42 for predicting no change", "least_change_taken_as_resolved": "0.95 eV"}}}, "known_limit": "Our DFT code often warns that a k-mesh, which is shifted off Γ, lacks the crystal's symmetry. For 107 bulk crystals with that warning, the HSE06 gaps were within 0.1 eV of VASP's. Its effect on the slabs is untested.", "warnings": ["Nothing tests how far the two crystals would react in time, or whether this interface could be grown. Other faces, endings or oxygen contents can give very different values."], "caution": "Some of these results are doubtful; see the notes after them.", "substrate": {"formula": "Rb2PbCl6", "space_group": "Fm-3m", "lattice_lengths_A": [10.141, 10.141, 10.141], "face": "(110)", "cells_in_the_ending": 1, "outer_planes_before_relaxing": "Cl₂, Rb₂PbCl₂ at 1.8 Å (the cut goes through a plane of Cl₄, and leaves it partly filled, with Cl₂)", "on_the_relaxed_bare_face": "each element's outermost atom lies at a depth of 0.0 Å for Cl, 1.7 Å for Pb and 1.9 Å for Rb", "hse06_gap_eV": 2.28, "r2scan_rvv10_gap_without_spin_orbit_coupling_eV": 1.46, "spin_orbit_coupling_included": true, "bare_ionisation_energy_eV": 8.37, "bare_electron_affinity_eV": 6.1}, "film": {"formula": "ScTaO4", "space_group": "P2/c", "lattice_lengths_A": [4.803, 5.675, 5.108], "face": "(110)", "cells_in_the_ending": 1, "outer_planes_before_relaxing": "ScTaO₂, O₂ at 0.8 Å, O₂ at 2.0 Å, ScTaO₂ at 2.7 Å", "on_the_relaxed_bare_face": "each element's outermost atom lies at a depth of 0.0 Å for O, 0.7 Å for Sc and 0.8 Å for Ta", "note": "The lattice lengths are the unstrained crystal's, and the bare levels the strained film's.", "hse06_gap_eV": 5.79, "r2scan_rvv10_gap_without_spin_orbit_coupling_eV": 4.66, "spin_orbit_coupling_included": true, "bare_ionisation_energy_eV": 8.2, "bare_electron_affinity_eV": 2.4}, "fit": "2 cells of ScTaO₄(110) on 1 of Rb₂PbCl₆(110), with [1-10] along [1-10], in 72.7 Å² and 183 atoms; the film is strained by −0.5% and −3.8% in the plane and +2.3% along its normal", "values": {"valence_offset_eV": 0.37, "conduction_offset_eV": 3.88, "work_of_separation_J_per_m2": 0.29, "shortest_distance_across_A": 2.78, "interface_dipole_eV": 0.19, "alignment": "staggered (type II), with the lower conduction edge in Rb₂PbCl₆ and the higher valence edge in ScTaO₄"}, "standard_errors": {}, "definitions": {"valence_offset_eV": "The film's valence edge less the substrate's.", "conduction_offset_eV": "The film's conduction edge less the substrate's.", "work_of_separation_J_per_m2": "The energy to part the interface into two relaxed slabs, with the film still strained.", "shortest_distance_across_A": "The shortest distance between an atom of the substrate and one of the film.", "interface_dipole_eV": "How far joining raises the film's levels against the substrate's, from where a common vacuum level puts them."}, "search": ["the learned potential PET-MAD, with D3's dispersion, relaxed 32 placings, and has a work of separation of 0.35 J/m² for this one", "Rb₂PbCl₆ ends, before relaxing and in one cell of its face, in Cl₂, Rb₂PbCl₂ at 1.8 Å (the cut goes through a plane of Cl₄, and leaves it partly filled, with Cl₂)", "ScTaO₄ ends, before relaxing and in one cell of its face, in ScTaO₂, O₂ at 0.8 Å, O₂ at 2.0 Å, ScTaO₂ at 2.7 Å"], "other_endings": [], "bonding": "shortest distance across 2.78 Å (Sc–Cl, the film's atom first); contacts within 1.17 times their covalent radii and 0.7 Å of both atoms' shortest: Sc–Cl 1.4 per nm² at 2.78 Å, O–Rb 2.8 per nm² at 3.09–3.16 Å", "structure": {"cell_A": [[7.171, 0.0, 0.0], [0.0, 10.141, 0.0], [0.0, 0.0, 60.48]], "symbols": "Cl Cl Rb Rb Pb Cl Cl Cl Cl Cl Cl Rb Rb Pb Cl Cl Cl Cl Cl Cl Rb Rb Pb Cl Cl Cl Cl Cl Cl Rb Rb Pb Cl Cl Cl Cl Cl Cl Rb Rb Pb Cl Cl Cl Cl Cl Cl Rb Rb Pb Cl Cl Cl Cl Cl Cl Rb Rb Pb Cl Cl Cl Cl O O Sc Ta O O O O Ta Sc O O O O Sc Ta O O O O Ta Sc O O O O Sc Ta O O O O Ta Sc O O O O Sc Ta O O O O Sc Ta O O O O Sc Ta O O O O Ta Sc O O O O Sc Ta O O O O Ta Sc O O O O Sc Ta O O O O Ta Sc O O O O Sc Ta O O O O Ta Sc O O O O Sc Ta O O O O Sc Ta O O O O Sc Ta O O O O Ta Sc O O", "substrate_atoms": 63, "positions_from_the_learned_potential_A": [[5.29, 0.0, 7.71], [1.88, 10.14, 7.72], [3.58, 2.33, 9.66], [3.58, 7.81, 9.66], [7.17, 10.14, 9.37], [7.16, 7.6, 9.47], [0.0, 2.54, 9.47], [1.74, 10.14, 11.26], [5.42, 0.0, 11.26], [1.82, 5.07, 11.2], [5.34, 5.07, 11.2], [0.0, 7.63, 13.04], [7.17, 2.51, 13.04], [3.59, 5.07, 13.04], [3.58, 2.53, 13.06], [3.59, 7.61, 13.06], [5.38, 5.07, 14.83], [1.79, 5.07, 14.83], [5.38, 0.0, 14.83], [1.79, 0.0, 14.83], [3.59, 2.54, 16.62], [3.59, 7.61, 16.62], [0.0, 0.0, 16.62], [0.0, 7.61, 16.62], [0.0, 2.53, 16.62], [1.79, 0.0, 18.41], [5.38, 0.0, 18.41], [1.79, 5.07, 18.42], [5.38, 5.07, 18.42], [0.0, 7.61, 20.21], [0.0, 2.54, 20.21], [3.59, 5.07, 20.21], [3.59, 2.54, 20.21], [3.59, 7.6, 20.21], [5.38, 5.07, 22.0], [1.79, 5.07, 22.0], [5.38, 0.0, 22.0], [1.79, 0.0, 22.0], [3.59, 2.54, 23.79], [3.59, 7.61, 23.79], [0.0, 0.0, 23.79], [0.0, 7.61, 23.79], [0.0, 2.53, 23.79], [1.79, 0.0, 25.58], [5.38, 0.0, 25.58], [1.79, 5.07, 25.59], [5.38, 5.07, 25.59], [0.01, 7.6, 27.33], [0.02, 2.53, 27.31], [3.59, 5.06, 27.38], [3.54, 2.52, 27.35], [3.62, 7.6, 27.42], [5.37, 4.98, 29.23], [1.82, 5.08, 29.25], [5.47, 0.06, 29.03], [1.84, 10.05, 29.27], [3.56, 2.45, 30.74], [3.56, 7.64, 30.87], [7.11, 10.1, 30.96], [7.05, 7.56, 30.93], [0.2, 2.49, 31.02], [1.72, 9.93, 32.85], [5.08, 0.18, 32.47], [4.92, 5.99, 52.72], [1.57, 5.42, 52.77], [6.84, 5.76, 52.07], [3.27, 5.45, 51.97], [3.71, 3.73, 51.58], [0.25, 7.53, 51.48], [2.99, 6.33, 50.33], [6.51, 4.8, 50.3], [0.21, 8.19, 49.76], [3.78, 8.13, 49.69], [1.9, 8.97, 49.47], [5.58, 7.26, 49.42], [0.64, 6.58, 48.63], [4.32, 4.78, 48.56], [2.37, 5.57, 48.33], [5.97, 5.65, 48.3], [6.94, 9.12, 47.83], [3.35, 7.31, 47.71], [5.89, 6.4, 46.59], [2.3, 4.66, 46.48], [3.27, 8.1, 46.01], [6.86, 8.15, 45.99], [4.94, 8.94, 45.75], [1.44, 7.18, 45.71], [3.64, 6.52, 44.85], [0.14, 4.75, 44.82], [5.39, 5.54, 44.58], [1.81, 5.58, 44.56], [2.78, 9.04, 44.08], [6.37, 7.3, 43.98], [1.71, 6.33, 42.84], [5.29, 4.58, 42.73], [6.26, 8.03, 42.26], [2.68, 8.08, 42.24], [0.76, 8.87, 42.0], [4.43, 7.1, 41.96], [6.63, 6.45, 41.11], [3.13, 4.68, 41.07], [1.21, 5.47, 40.83], [4.8, 5.51, 40.81], [5.77, 8.97, 40.34], [2.19, 7.22, 40.23], [4.73, 6.3, 39.12], [1.12, 4.52, 38.98], [5.7, 8.05, 38.48], [2.09, 7.96, 38.51], [3.74, 8.84, 38.28], [0.26, 7.05, 38.17], [2.49, 6.36, 37.41], [6.18, 4.65, 37.33], [4.29, 5.48, 37.14], [0.71, 5.45, 37.01], [1.56, 8.85, 36.5], [5.08, 7.27, 36.53], [0.72, 6.14, 35.32], [4.33, 4.82, 35.26], [4.82, 8.16, 34.89], [1.3, 7.94, 34.66], [6.53, 8.18, 34.16], [3.27, 7.51, 34.04], [4.92, 0.92, 52.72], [1.57, 0.35, 52.77], [6.84, 0.69, 52.07], [3.27, 0.38, 51.97], [3.71, 8.8, 51.58], [0.25, 2.46, 51.48], [2.99, 1.26, 50.33], [6.51, 9.87, 50.3], [0.21, 3.12, 49.76], [3.78, 3.06, 49.69], [1.9, 3.9, 49.47], [5.58, 2.19, 49.42], [0.64, 1.51, 48.63], [4.32, 9.85, 48.56], [2.37, 0.5, 48.33], [5.97, 0.58, 48.3], [6.94, 4.05, 47.83], [3.35, 2.24, 47.71], [5.89, 1.33, 46.59], [2.3, 9.73, 46.48], [3.27, 3.03, 46.01], [6.86, 3.08, 45.99], [4.94, 3.87, 45.75], [1.44, 2.1, 45.71], [3.64, 1.45, 44.85], [0.14, 9.82, 44.82], [5.39, 0.47, 44.58], [1.81, 0.51, 44.56], [2.78, 3.97, 44.08], [6.37, 2.22, 43.98], [1.71, 1.25, 42.84], [5.29, 9.66, 42.73], [6.26, 2.96, 42.26], [2.68, 3.01, 42.24], [0.76, 3.8, 42.0], [4.43, 2.03, 41.96], [6.63, 1.38, 41.11], [3.13, 9.75, 41.07], [1.21, 0.4, 40.83], [4.8, 0.44, 40.81], [5.77, 3.9, 40.34], [2.19, 2.15, 40.23], [4.72, 1.25, 39.13], [1.12, 9.57, 38.99], [5.7, 2.99, 38.47], [2.08, 2.91, 38.52], [3.74, 3.77, 38.26], [0.25, 1.97, 38.21], [2.47, 1.3, 37.42], [6.16, 9.72, 37.36], [4.27, 0.42, 37.16], [0.69, 0.36, 37.06], [1.56, 3.76, 36.49], [5.05, 2.22, 36.48], [0.58, 1.12, 35.4], [4.25, 9.84, 35.33], [4.78, 3.11, 34.85], [1.21, 2.81, 34.68], [6.48, 3.22, 34.08], [3.16, 2.65, 33.99]], "relaxed_positions_A": [[5.29, 0.0, 7.71], [1.88, 10.14, 7.72], [3.58, 2.33, 9.66], [3.58, 7.81, 9.66], [7.17, 10.14, 9.37], [7.16, 7.6, 9.47], [0.0, 2.54, 9.47], [1.74, 10.14, 11.26], [5.42, 0.0, 11.26], [1.82, 5.07, 11.2], [5.34, 5.07, 11.2], [0.0, 7.63, 13.04], [7.17, 2.51, 13.04], [3.59, 5.07, 13.04], [3.58, 2.53, 13.06], [3.59, 7.61, 13.06], [5.38, 5.07, 14.83], [1.79, 5.07, 14.83], [5.38, 0.0, 14.83], [1.79, 0.0, 14.83], [3.59, 2.54, 16.62], [3.59, 7.61, 16.62], [0.0, 0.0, 16.62], [0.0, 7.61, 16.62], [0.0, 2.53, 16.62], [1.79, 0.0, 18.41], [5.38, 0.0, 18.41], [1.79, 5.07, 18.42], [5.38, 5.07, 18.42], [0.0, 7.61, 20.21], [0.0, 2.54, 20.21], [3.59, 5.07, 20.21], [3.59, 2.54, 20.21], [3.59, 7.6, 20.21], [5.38, 5.07, 22.0], [1.79, 5.07, 22.0], [5.38, 0.0, 22.0], [1.79, 0.0, 22.0], [3.59, 2.54, 23.79], [3.59, 7.61, 23.79], [0.0, 0.0, 23.79], [0.0, 7.61, 23.79], [0.0, 2.53, 23.79], [1.79, 0.0, 25.58], [5.38, 0.0, 25.58], [1.79, 5.07, 25.59], [5.38, 5.07, 25.59], [0.01, 7.61, 27.38], [0.02, 2.51, 27.38], [3.59, 5.06, 27.38], [3.54, 2.53, 27.35], [3.62, 7.59, 27.39], [5.36, 4.99, 29.2], [1.8, 5.09, 29.2], [5.47, 0.03, 29.02], [1.83, 10.02, 29.25], [3.53, 2.45, 30.81], [3.55, 7.64, 30.94], [7.1, 10.09, 30.97], [7.04, 7.55, 30.89], [0.17, 2.48, 30.93], [1.74, 9.94, 32.79], [5.09, 0.18, 32.46], [4.93, 6.01, 52.69], [1.58, 5.44, 52.74], [6.85, 5.79, 52.05], [3.28, 5.48, 51.94], [3.72, 3.75, 51.55], [0.26, 7.56, 51.45], [3.0, 6.35, 50.3], [6.52, 4.82, 50.27], [0.22, 8.22, 49.73], [3.8, 8.16, 49.66], [1.91, 8.99, 49.44], [5.59, 7.28, 49.39], [0.65, 6.6, 48.61], [4.33, 4.8, 48.54], [2.38, 5.59, 48.31], [5.98, 5.68, 48.28], [6.95, 9.14, 47.81], [3.36, 7.34, 47.68], [5.9, 6.42, 46.56], [2.31, 4.68, 46.46], [3.28, 8.13, 45.98], [6.87, 8.18, 45.97], [4.95, 8.96, 45.72], [1.45, 7.2, 45.69], [3.65, 6.54, 44.83], [0.15, 4.78, 44.79], [5.4, 5.56, 44.55], [1.82, 5.61, 44.54], [2.79, 9.06, 44.06], [6.38, 7.32, 43.96], [1.72, 6.35, 42.81], [5.31, 4.61, 42.71], [6.27, 8.06, 42.23], [2.69, 8.1, 42.22], [0.77, 8.89, 41.97], [4.44, 7.13, 41.94], [6.64, 6.47, 41.08], [3.14, 4.71, 41.04], [1.23, 5.49, 40.8], [4.82, 5.54, 40.79], [5.78, 8.99, 40.31], [2.2, 7.25, 40.21], [4.73, 6.32, 39.09], [1.14, 4.53, 38.95], [5.7, 8.07, 38.47], [2.1, 7.98, 38.49], [3.75, 8.85, 38.25], [0.26, 7.06, 38.15], [2.5, 6.38, 37.39], [6.18, 4.66, 37.3], [4.29, 5.49, 37.12], [0.7, 5.46, 37.01], [1.56, 8.85, 36.48], [5.08, 7.28, 36.49], [0.72, 6.14, 35.3], [4.33, 4.81, 35.24], [4.82, 8.16, 34.86], [1.3, 7.93, 34.66], [6.53, 8.19, 34.12], [3.27, 7.51, 34.01], [4.93, 0.94, 52.69], [1.58, 0.37, 52.74], [6.85, 0.72, 52.05], [3.28, 0.41, 51.94], [3.72, 8.82, 51.55], [0.26, 2.49, 51.45], [3.0, 1.28, 50.3], [6.52, 9.89, 50.27], [0.22, 3.15, 49.73], [3.8, 3.09, 49.66], [1.91, 3.92, 49.44], [5.59, 2.21, 49.39], [0.65, 1.53, 48.61], [4.33, 9.87, 48.54], [2.38, 0.52, 48.31], [5.98, 0.61, 48.28], [6.95, 4.07, 47.81], [3.36, 2.27, 47.68], [5.9, 1.35, 46.56], [2.31, 9.75, 46.46], [3.28, 3.06, 45.98], [6.87, 3.1, 45.97], [4.95, 3.89, 45.72], [1.45, 2.13, 45.69], [3.65, 1.47, 44.83], [0.15, 9.85, 44.79], [5.4, 0.49, 44.55], [1.82, 0.54, 44.54], [2.79, 3.99, 44.06], [6.38, 2.25, 43.96], [1.72, 1.28, 42.81], [5.31, 9.68, 42.71], [6.27, 2.99, 42.23], [2.69, 3.03, 42.22], [0.77, 3.82, 41.97], [4.44, 2.06, 41.94], [6.64, 1.4, 41.08], [3.14, 9.78, 41.04], [1.23, 0.42, 40.8], [4.82, 0.47, 40.79], [5.78, 3.92, 40.31], [2.2, 2.18, 40.21], [4.73, 1.26, 39.09], [1.13, 9.59, 38.96], [5.7, 3.01, 38.46], [2.09, 2.92, 38.49], [3.75, 3.78, 38.24], [0.25, 1.98, 38.18], [2.48, 1.31, 37.39], [6.16, 9.73, 37.32], [4.27, 0.43, 37.13], [0.69, 0.38, 37.05], [1.56, 3.76, 36.48], [5.05, 2.23, 36.45], [0.6, 1.13, 35.37], [4.24, 9.83, 35.29], [4.78, 3.11, 34.81], [1.21, 2.84, 34.68], [6.48, 3.23, 34.03], [3.15, 2.65, 33.95]], "largest_force_eV_per_A": 0.07}, "notes_on_the_results": {"warnings": ["Rb₂PbCl₆'s bare levels, and so the dipole, are those of its partly filled plane, and may be far from a real surface's. So may the line-up, where the crystals hardly bond.", "In the slab of ScTaO₄, the elements' potentials have shifted from the bulk's by amounts that differ by 0.26 eV, and their mean places its edges."]}, "run_times": ["structure search with the learned potential PET-MAD and D3 (183 atoms): 587 s on 16 vCPUs (AMD EPYC).", "r²SCAN+rVV10 potentials and edges of a bulk crystal in our DFT code, 2 runs (9 to 12 atoms): 5 s each on 16 vCPUs (AMD EPYC).", "HSE06 band edges of a bulk crystal in our DFT code, 2 runs (9 to 12 atoms): 6 to 11 s each on 16 vCPUs (AMD EPYC).", "r²SCAN+rVV10 relaxation of a slab in our DFT code, 3 runs (63 to 183 atoms): 24 to 443 s each on 16 vCPUs (AMD EPYC).", "r²SCAN+rVV10 single point of a slab in our DFT code, 3 runs (63 to 183 atoms): 28 to 235 s each on 16 vCPUs (AMD EPYC, Intel Xeon)."]}